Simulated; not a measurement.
{"formula": "Fr2PbO3", "space_group": "Cmcm", "property": "orbital make-up of the electronic states", "method": {"name": "r²SCAN, with Löwdin's projections of the states", "program": "our DFT code", "known_error": "In our tests on 61 crystals, our DFT code and VASP agreed within 0.05 eV on a centre and 1 point on a share nine times in ten, but another choice of orbitals often changes a share by 10 to 60% of itself, and typically moves a centre by 0.1 eV, or by 0.3 for an early metal's d and 0.7 for a metal's p."}, "notes": ["Our DFT code projects the states on free atoms' orbitals, made orthogonal by Löwdin's method, and our own script averages over energy, so counts and shares are approximate.", "A shell's centre is the mean energy of the middle 80% of its filled states, over all its element's atoms, and its marks are the means around their 10% and 90% points. Its count includes its share of the bonds, so a formally empty shell has one too.", "What a shell has below the lowest energy that is counted, as in the 2s bands of N, O and F, is left out, so its count can be short.", "Energies are from the valence-band top, and states are counted down to −12 eV, or −17 for Pb 6s. A shell may have gaps between its marks, so its centre is a mean and needn't be a level. Weight in a distant band can pull a mark far out, and the centre too.", "The shares of the highest filled and the lowest empty state are means over any states that are degenerate with them. Those within 0.3 eV can differ, since a flatter band nearby can outweigh that state.", "These states are calculated without spin–orbit coupling, which would split Pb 6p.", "The remaining notes are on the crystal's structure and ground state.", "Nearly all the compounds of Fr from which the hull is built are copies of like elements' compounds, so a missing competing phase is likelier than usual.", "The gap in r²SCAN is typically 20 to 30% too narrow, by our tests."], "caution": "Some of these results are doubtful; see the notes after them.", "values": {"filled_shells": {"Pb 6s": {"electrons_per_atom": 1.0, "centre_eV": -6.17, "lower_mark_eV": -7.2, "upper_mark_eV": -5.3}, "Pb 6p": {"electrons_per_atom": 1.0, "centre_eV": -2.27, "lower_mark_eV": -4.5, "upper_mark_eV": -1.2}, "O 2p": {"electrons_per_atom": 5.0, "centre_eV": -0.98, "lower_mark_eV": -3.8, "upper_mark_eV": -0.1}}, "shares_within_0.3_eV_of_the_valence_band_top_percent": {"O 2p": 94, "Pb 6p": 1, "the rest": 5}, "shares_within_0.3_eV_of_the_conduction_band_bottom_percent": {"O 2p": 41, "Pb 6s": 17, "Pb 6p": 1, "the rest": 42}, "shares_of_the_highest_filled_state_percent": {"O 2p": 96, "Pb 6p": 1, "the rest": 3}, "shares_of_the_lowest_empty_state_percent": {"O 2p": 37, "Pb 6s": 14, "Pb 6p": 1, "the rest": 48}}, "structure": {"cell": {"a": 11.652, "b": 7.987, "c": 6.129}, "sites": [["Fr", "8g", 0.1632, 0.148, 0.25], ["Pb", "4c", 0, 0.5873, 0.25], ["O", "4c", 0, 0.8433, 0.25], ["O", "8e", 0.3789, 0, 0]], "relaxed_in": "r²SCAN", "starting_structure": "a guess, made by putting other elements into another crystal's structure, with its cell estimated from like compounds, by learned potentials and a fit to DFT's volumes"}, "ground_state": {"method": "r²SCAN", "program": "our DFT code", "energy_above_hull_meV_per_atom": 0, "magnetic_order": "none"}, "notes_on_the_results": {"notes": ["The rest of the states lies in shells that aren't named, such as most elements' outer s, or in no orbital, as between the atoms. At the conduction-band bottom it is so large that the named shells are a poor description. Most metals' empty p shells aren't projected on, so their neighbours' counts and shares take in part of that weight."]}, "run_times": {"this_property": ["Our DFT code, r²SCAN single point with density of states (12 atoms, 4×4×4 k-mesh, 9×9×9 k-mesh for the density of states): 48 s on 16 vCPUs (Intel Xeon)."]}}